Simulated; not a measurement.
{"material": "Pnma ZrGe(001) on I-42d AgGaTe₂(110)", "family": "metals on semiconductors and insulators", "design": {"substrate": "AgGaTe2", "film": "ZrGe", "fit": 1}, "method": "One abrupt interface between two stoichiometric slabs in vacuum, at 0 K, with the film strained to the substrate. Indices are on the axes of each space group's standard setting. Each crystal was relaxed beforehand in r²SCAN+rVV10 in VASP. The learned potential PET-MAD ranked its faces and endings, and with D3 chose the arrangement, and but for magnetic metals and some other magnets set the film's thinning and inner displacements and each slab's far face, which DFT holds as they are. r²SCAN+rVV10 in our DFT code (PAW, 480 eV, dipole correction) relaxed up to 6 Å on each side of the interface, and the same atoms of each slab alone, for up to three pairs of endings. The values are those of the pair with the highest work of separation less the cost of its two cuts, which is the potential's less what the bare slabs gain in DFT. Band edges are those of the unstrained bulk crystals in HSE06, plus any spin–orbit shift from r²SCAN in VASP, lined up by the atoms' potentials in each slab's middle, and followed to the interface along any field there.", "check_against_measurements": {"summary": "The barriers were compared with published measurements on 249 pairs, whatever face was measured and with a pair's two barriers related by its measured gap, and were 0.45 eV off for electrons and 0.53 for holes (root mean square), with the largest misses on wide gaps. Their differences between two substrates under one metal beat predicting none, though for electrons only narrowly without the gaps of over 5 eV, but those between two metals on one substrate didn't: they were 0.44 eV off against 0.38, though 70% of those measured at 0.2 eV or more had the right sign. The works were compared with those of 62 pairs, mostly from liquid drops on ceramics or glass and then raised by 28% (the median by which the solid metals' calculated surface energies exceed their liquids' measured surface tensions), and were 0.76 J/m² too high on average, most of all on nitrides, SiC and diamond, and their differences were worse than predicting none (1.04 against 0.54 J/m²). The dipole is unchecked. Where two metals' barriers were calculated to differ by 0.65 eV or more, the measured difference was typically a third of that, so a ranking of metals is the calculation's, and may not hold in real contacts. The 25 electron barriers that were calculated at 0.6 eV or less, with 1.5 eV or more for holes, were 0.5 eV too low on average. About a fifth of the library was added after this comparison: most of its magnets, ordered alloys and semimetals, every crystal of over 24 atoms, and those with Pr, Nd or a noble gas. Eleven electron barriers with those metals, seven of them Cr's, were then 0.77 eV off, or 0.43 without Cr on BN, which was 2.2 eV too low. Three more were stopped unfinished.", "properties": {"electron barrier": {"bar": "missed, with an error in a change of substrate of 0.63 eV, against a bar of 0.40 and 1.31 for predicting no change", "least_change_taken_as_resolved": "0.65 eV"}, "hole barrier": {"bar": "missed, with an error in a change of substrate of 0.80 eV, against a bar of 0.40 and 1.71 for predicting no change", "least_change_taken_as_resolved": "0.8 eV"}}, "failed": {"a barrier's change between two metals on one substrate": "an error of 0.44 eV, against a bar of 0.40 and 0.38 for predicting no change", "work of separation": "an error in a change of 1.04 J/m², against a bar of 0.45 and 0.54 for predicting no change"}}, "known_limit": "Against measurements of liquid metals on crystals with a gap, this method's works of separation did worse than predicting no change. They are those of ideal, clean faces, and can be many times the measured ones, above all on diamond, SiC and nitrides. Our DFT code often warns that a k-mesh, which is shifted off Γ, lacks the crystal's symmetry. For 107 bulk crystals with that warning, the HSE06 gaps were within 0.1 eV of VASP's. Its effect on the slabs is untested.", "warnings": ["Nothing tests how far the two crystals would react in time, or whether this interface could be grown. Other faces, endings or oxygen contents can give very different values."], "caution": "Some of these results are doubtful; see the notes after them.", "substrate": {"formula": "AgGaTe2", "space_group": "I-42d", "lattice_lengths_A": [6.32, 6.32, 12.068], "face": "(110)", "cells_in_the_ending": 1, "outer_planes_before_relaxing": "AgGaTe₂, AgGaTe₂ at 2.3 Å", "on_the_relaxed_bare_face": "each element's outermost atom lies at a depth of 0.0 Å for Te, 1.2 Å for Ga and 1.2 Å for Ag", "hse06_gap_eV": 1.06, "r2scan_rvv10_gap_without_spin_orbit_coupling_eV": 0.77, "spin_orbit_coupling_included": true, "bare_ionisation_energy_eV": 5.2, "bare_electron_affinity_eV": 4.14}, "film": {"formula": "ZrGe", "space_group": "Pnma", "lattice_lengths_A": [7.081, 3.903, 5.399], "face": "(001)", "cells_in_the_ending": 1, "outer_planes_before_relaxing": "ZrGe, ZrGe at 1.2 Å, ZrGe at 2.8 Å", "on_the_relaxed_bare_face": "each element's outermost atom lies at a depth of 0.0 Å for Ge and 0.1 Å for Zr", "note": "The lattice lengths are the unstrained crystal's, and the bare levels the strained film's.", "bare_work_function_eV": 3.81}, "fit": "4 cells of ZrGe(001) on 2 of AgGaTe₂(110), with [010] along [1-11], in 107.9 Å² and 160 atoms; the film is strained by +2.3% and −4.6% in the plane and +0.9% along its normal", "values": {"electron_barrier_eV": 0.3, "hole_barrier_eV": 0.75, "work_of_separation_J_per_m2": 1.09, "shortest_distance_across_A": 2.62, "interface_dipole_eV": -0.63}, "standard_errors": {}, "definitions": {"electron_barrier_eV": "The substrate's conduction edge less the Fermi level.", "hole_barrier_eV": "The Fermi level less the substrate's valence edge.", "work_of_separation_J_per_m2": "The energy to part the interface into two relaxed slabs, with the film still strained.", "shortest_distance_across_A": "The shortest distance between an atom of the substrate and one of the film.", "interface_dipole_eV": "How far joining raises the film's levels against the substrate's, from where a common vacuum level puts them."}, "search": ["the learned potential PET-MAD, with D3's dispersion, relaxed 32 placings, and has a work of separation of 1.17 J/m² for this one", "AgGaTe₂ ends, before relaxing and in one cell of its face, in AgGaTe₂, AgGaTe₂ at 2.3 Å", "ZrGe ends, before relaxing and in one cell of its face, in ZrGe, ZrGe at 1.2 Å, ZrGe at 2.8 Å"], "other_endings": [], "bonding": "shortest distance across 2.62 Å (Ge–Ag, the film's atom first); contacts within 1.17 times their covalent radii and 0.7 Å of both atoms' shortest: Ge–Ag 1.9 per nm² at 2.62–2.95 Å, Ge–Te 1.9 per nm² at 2.64–2.66 Å, Zr–Te 7.4 per nm² at 2.83–3.16 Å, Zr–Ag 3.7 per nm² at 2.86–3.08 Å, Zr–Ga 3.7 per nm² at 2.86–3.45 Å", "structure": {"cell_A": [[7.508, 0.0, 0.0], [3.13, 14.364, 0.0], [0.0, 0.0, 48.0]], "symbols": "Te Ag Ga Te Te Ag Ga Te Te Ag Ga Te Te Ag Ga Te Te Ag Ga Te Te Ag Ga Te Te Ag Ga Te Te Ag Ga Te Te Ag Ga Te Te Ag Ga Te Te Ag Ga Te Te Ag Ga Te Te Ag Ga Te Te Ag Ga Te Te Ag Ga Te Te Ag Ga Te Te Ag Ga Te Te Ag Ga Te Te Ag Ga Te Te Ag Ga Te Zr Ge Ge Zr Zr Ge Ge Zr Zr Ge Ge Zr Zr Ge Ge Zr Zr Ge Ge Zr Zr Ge Ge Zr Zr Ge Ge Zr Zr Ge Ge Zr Zr Ge Ge Zr Zr Ge Ge Zr Zr Ge Ge Zr Zr Ge Ge Zr Zr Ge Ge Zr Zr Ge Ge Zr Zr Ge Ge Zr Zr Ge Ge Zr Zr Ge Ge Zr Zr Ge Ge Zr Zr Ge Ge Zr Zr Ge Ge Zr", "substrate_atoms": 80, "positions_from_the_learned_potential_A": [[6.35, 6.2, 6.66], [3.17, 0.16, 7.89], [6.06, 3.99, 7.81], [3.78, 2.85, 7.27], [7.63, 2.63, 9.39], [3.36, 14.11, 9.22], [2.58, 3.6, 9.48], [2.8, 6.22, 9.59], [3.82, 2.63, 11.61], [6.41, 3.59, 11.69], [3.75, 0.0, 11.69], [6.58, 6.35, 11.77], [2.82, 6.35, 13.84], [2.66, 3.59, 13.92], [7.51, 0.0, 13.92], [7.58, 2.63, 14.0], [6.48, 6.22, 16.08], [3.75, -0.0, 16.16], [6.41, 3.59, 16.16], [3.92, 2.76, 16.24], [7.67, 2.76, 18.31], [0.0, 0.0, 18.39], [2.66, 3.59, 18.39], [2.73, 6.22, 18.47], [3.82, 2.63, 20.55], [6.41, 3.59, 20.63], [3.75, 0.0, 20.63], [6.58, 6.35, 20.7], [2.82, 6.35, 22.82], [2.89, 3.51, 23.02], [7.4, 0.04, 22.75], [7.76, 2.64, 22.91], [6.68, 6.18, 24.85], [8.92, 7.82, 24.72], [6.97, 3.52, 25.26], [4.37, 3.17, 25.39], [1.2, 2.88, 27.5], [10.05, 14.11, 27.06], [3.92, 3.18, 28.04], [3.01, 6.97, 27.13], [4.16, 13.38, 6.66], [8.49, 7.34, 7.89], [3.88, 11.17, 7.81], [9.1, 10.04, 7.27], [5.44, 9.81, 9.39], [5.55, 6.93, 9.22], [7.9, 10.78, 9.48], [8.12, 13.4, 9.59], [9.14, 9.81, 11.61], [4.22, 10.77, 11.69], [9.07, 7.18, 11.69], [4.39, 13.53, 11.77], [8.14, 13.53, 13.84], [7.98, 10.77, 13.92], [5.32, 7.18, 13.92], [5.39, 9.81, 14.0], [4.29, 13.4, 16.08], [1.56, 7.18, 16.16], [4.22, 10.77, 16.16], [9.24, 9.94, 16.24], [5.48, 9.94, 18.31], [5.32, 7.18, 18.39], [7.98, 10.77, 18.39], [8.05, 13.4, 18.47], [9.14, 9.81, 20.55], [4.22, 10.77, 20.63], [9.07, 7.18, 20.63], [4.39, 13.53, 20.7], [8.05, 13.56, 22.8], [7.89, 10.72, 22.83], [5.3, 7.22, 22.84], [5.28, 9.85, 23.07], [4.16, 13.56, 24.94], [3.36, 0.81, 24.43], [4.06, 10.87, 25.2], [9.01, 10.46, 25.39], [5.28, 10.16, 27.49], [7.07, 7.58, 27.12], [8.04, 10.03, 27.95], [6.95, 14.06, 27.11], [8.57, 11.0, 41.26], [2.99, 9.12, 41.34], [2.86, 12.87, 40.68], [5.26, 0.43, 40.09], [2.97, 10.16, 38.71], [8.52, 12.16, 38.66], [5.23, 1.36, 37.52], [10.32, 13.73, 37.4], [8.57, 11.19, 36.02], [3.01, 9.22, 35.88], [2.86, 12.81, 34.82], [5.28, 0.42, 34.69], [2.98, 10.17, 33.31], [8.52, 12.14, 33.15], [5.25, 1.38, 32.15], [10.34, 13.74, 31.96], [8.62, 11.2, 30.56], [3.02, 9.24, 30.45], [2.86, 12.8, 29.29], [5.28, 0.43, 29.42], [4.81, 11.0, 41.26], [6.74, 9.12, 41.34], [6.61, 12.87, 40.68], [1.51, 0.43, 40.09], [6.72, 10.16, 38.71], [4.77, 12.16, 38.66], [1.48, 1.36, 37.52], [6.57, 13.73, 37.4], [4.81, 11.19, 36.02], [6.77, 9.22, 35.88], [6.61, 12.81, 34.82], [1.52, 0.42, 34.69], [6.72, 10.17, 33.32], [4.78, 12.12, 33.1], [1.45, 1.38, 32.11], [6.57, 13.77, 31.95], [4.8, 11.2, 30.43], [6.78, 9.23, 30.54], [6.7, 12.69, 29.38], [1.57, 0.41, 29.2], [1.37, 3.82, 41.26], [3.3, 1.94, 41.34], [3.17, 5.69, 40.68], [8.7, 7.61, 40.09], [3.28, 2.98, 38.71], [1.33, 4.98, 38.66], [8.67, 8.54, 37.52], [3.13, 6.55, 37.4], [1.37, 4.01, 36.02], [3.33, 2.04, 35.88], [3.17, 5.63, 34.82], [8.72, 7.61, 34.69], [3.27, 2.98, 33.3], [1.33, 4.95, 33.11], [8.69, 8.55, 32.15], [3.13, 6.55, 31.92], [1.27, 4.07, 30.43], [3.28, 2.05, 30.51], [3.22, 5.51, 29.29], [8.75, 7.55, 29.41], [5.13, 3.82, 41.26], [7.06, 1.94, 41.34], [6.92, 5.69, 40.68], [4.95, 7.61, 40.09], [7.03, 2.98, 38.71], [5.08, 4.98, 38.66], [4.92, 8.54, 37.52], [6.88, 6.55, 37.4], [5.12, 4.01, 36.02], [7.08, 2.04, 35.88], [6.92, 5.63, 34.82], [4.97, 7.61, 34.69], [7.04, 2.99, 33.32], [5.07, 4.95, 33.13], [4.91, 8.55, 32.11], [6.88, 6.56, 31.96], [5.14, 4.03, 30.51], [7.08, 2.05, 30.44], [6.86, 5.66, 29.24], [4.96, 7.67, 29.26]], "relaxed_positions_A": [[6.35, 6.2, 6.66], [3.17, 0.16, 7.89], [6.06, 3.99, 7.81], [3.78, 2.85, 7.27], [7.63, 2.63, 9.39], [3.36, 14.11, 9.22], [2.58, 3.6, 9.48], [2.8, 6.22, 9.59], [3.82, 2.63, 11.61], [6.41, 3.59, 11.69], [3.75, 0.0, 11.69], [6.58, 6.35, 11.77], [2.82, 6.35, 13.84], [2.66, 3.59, 13.92], [7.51, 0.0, 13.92], [7.58, 2.63, 14.0], [6.48, 6.22, 16.08], [3.75, 0.0, 16.16], [6.41, 3.59, 16.16], [3.92, 2.76, 16.24], [7.67, 2.76, 18.31], [0.0, 0.0, 18.39], [2.66, 3.59, 18.39], [2.73, 6.22, 18.47], [3.82, 2.63, 20.55], [6.41, 3.59, 20.63], [3.75, 0.0, 20.63], [6.58, 6.35, 20.7], [2.83, 6.35, 22.81], [2.93, 3.52, 23.04], [7.41, 0.06, 22.75], [7.8, 2.65, 22.9], [6.72, 6.18, 24.84], [8.94, 7.85, 24.69], [7.09, 3.51, 25.31], [4.48, 3.11, 25.33], [1.27, 2.92, 27.57], [10.08, 14.07, 27.07], [4.06, 3.24, 27.97], [2.99, 6.95, 27.13], [4.16, 13.38, 6.66], [8.49, 7.34, 7.89], [3.88, 11.17, 7.81], [9.1, 10.04, 7.27], [5.44, 9.81, 9.39], [5.55, 6.93, 9.22], [7.9, 10.78, 9.48], [8.12, 13.4, 9.59], [9.14, 9.81, 11.61], [4.22, 10.77, 11.69], [9.07, 7.18, 11.69], [4.39, 13.53, 11.77], [8.14, 13.53, 13.84], [7.98, 10.77, 13.92], [5.32, 7.18, 13.92], [5.39, 9.81, 14.0], [4.29, 13.4, 16.08], [1.56, 7.18, 16.16], [4.22, 10.77, 16.16], [9.24, 9.94, 16.24], [5.48, 9.94, 18.31], [5.32, 7.18, 18.39], [7.98, 10.77, 18.39], [8.05, 13.4, 18.47], [9.14, 9.81, 20.55], [4.22, 10.77, 20.63], [9.07, 7.18, 20.63], [4.39, 13.53, 20.7], [8.07, 13.54, 22.77], [7.89, 10.7, 22.83], [5.32, 7.21, 22.85], [5.27, 9.85, 23.07], [4.18, 13.54, 24.9], [3.38, 0.77, 24.41], [4.04, 10.84, 25.22], [8.98, 10.48, 25.39], [5.21, 10.19, 27.52], [7.02, 7.61, 27.1], [7.98, 10.05, 27.97], [6.89, 14.07, 27.16], [8.56, 11.01, 41.3], [2.98, 9.13, 41.38], [2.84, 12.88, 40.72], [5.25, 0.43, 40.13], [2.96, 10.17, 38.76], [8.51, 12.17, 38.7], [5.22, 1.36, 37.56], [10.31, 13.74, 37.45], [8.55, 11.2, 36.06], [3.0, 9.23, 35.93], [2.85, 12.82, 34.87], [5.27, 0.43, 34.73], [2.96, 10.15, 33.35], [8.5, 12.14, 33.21], [5.23, 1.38, 32.15], [10.31, 13.75, 32.02], [8.59, 11.21, 30.61], [3.0, 9.23, 30.48], [2.84, 12.79, 29.34], [5.29, 0.38, 29.45], [4.8, 11.01, 41.3], [6.73, 9.13, 41.38], [6.6, 12.88, 40.72], [1.5, 0.43, 40.13], [6.71, 10.17, 38.76], [4.76, 12.17, 38.7], [1.47, 1.36, 37.56], [6.56, 13.74, 37.45], [4.8, 11.2, 36.06], [6.76, 9.23, 35.93], [6.6, 12.82, 34.87], [1.51, 0.43, 34.73], [6.7, 10.15, 33.36], [4.76, 12.12, 33.15], [1.43, 1.38, 32.12], [6.55, 13.78, 32.0], [4.79, 11.22, 30.47], [6.75, 9.23, 30.52], [6.67, 12.71, 29.44], [1.53, 0.41, 29.23], [1.36, 3.82, 41.3], [3.29, 1.95, 41.38], [3.16, 5.7, 40.72], [8.69, 7.62, 40.13], [3.27, 2.99, 38.76], [1.31, 4.99, 38.7], [8.66, 8.55, 37.56], [3.12, 6.56, 37.45], [1.36, 4.02, 36.06], [3.32, 2.04, 35.93], [3.16, 5.64, 34.87], [8.71, 7.61, 34.73], [3.25, 2.96, 33.34], [1.31, 4.95, 33.17], [8.66, 8.55, 32.16], [3.1, 6.56, 31.97], [1.26, 4.08, 30.51], [3.27, 2.05, 30.52], [3.16, 5.56, 29.37], [8.71, 7.56, 29.41], [5.11, 3.82, 41.3], [7.05, 1.95, 41.38], [6.91, 5.7, 40.72], [4.94, 7.62, 40.13], [7.02, 2.99, 38.76], [5.07, 4.99, 38.7], [4.91, 8.55, 37.56], [6.87, 6.56, 37.45], [5.11, 4.02, 36.06], [7.07, 2.04, 35.93], [6.91, 5.64, 34.87], [4.95, 7.61, 34.73], [7.02, 2.98, 33.36], [5.05, 4.94, 33.17], [4.89, 8.55, 32.13], [6.85, 6.57, 32.01], [5.1, 4.04, 30.52], [7.06, 2.07, 30.41], [6.85, 5.66, 29.31], [4.95, 7.67, 29.23]], "largest_force_eV_per_A": 0.028}, "notes_on_the_results": {"warnings": ["The joined cell has rearranged, moving an atom of Ag in AgGaTe₂ by 1.8 Å, and another search could end elsewhere.", "The crystals have begun to react or mix, and the values include that. These atoms have lost at least half of their shortest bonds to their own crystal, and are bonded to the other: 1 Te of AgGaTe₂ (from Ag to Ge)."]}, "run_times": ["structure search with the learned potential PET-MAD and D3 (160 atoms): 311 s on 16 vCPUs (AMD EPYC).", "r²SCAN+rVV10 potentials and edges of a bulk crystal in our DFT code (8 atoms): 8 s on 16 vCPUs (AMD EPYC).", "HSE06 band edges of a bulk crystal in our DFT code (8 atoms): 13 s on 16 vCPUs (AMD EPYC).", "r²SCAN+rVV10 relaxation of a slab in our DFT code, 3 runs (80 to 160 atoms): 135 to 551 s each on 16 vCPUs (AMD EPYC).", "r²SCAN+rVV10 single point of a slab in our DFT code, 3 runs (80 to 160 atoms): 55 to 330 s each on 16 vCPUs (AMD EPYC)."]}